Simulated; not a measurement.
{"formula": "EuPdAl4Si2", "space_group": "P4/mmm", "property": "magnetic ground state among collinear orders", "method": {"name": "r²SCAN", "program": "dft", "known_error": "On compounds whose moments are Eu's in our tests, it told rightly whether a magnet has a net moment or is an antiferromagnet in 40 of 65, gave a net moment to 25 of the 51 antiferromagnets, and gave moments to all 6 that have no magnetic order. Its competing phases and elements may have used any of our builds. Put on one zero, their energies agreed within 0.13 meV per atom in nine of ten, but about one magnetic run in fifty ended in another state."}, "notes": ["The moments are spins alone, and a site's is that within a sphere whose radius is about 0.4 of its atom's shortest bond.", "The polarisation is averaged over about 0.1 eV.", "Eu's filled 4f levels lie too high, and can add states of one spin at the Fermi level, so the polarisation may be far too large.", "r²SCAN puts Eu's filled 4f levels too high, which narrows the gap of a compound of divalent Eu or closes it, and its volume can be 5% too small.", "r²SCAN can choose the wrong magnetic order in a metal."], "caution": "Some of these results are doubtful; see the notes after them.", "values": {"magnetic_order": "ferromagnetic", "kind_of_order_is_decided_in_this_method": false, "net_moment_μB_per_formula_unit": 6.96, "magnetisation_T": 0.56, "site_moments_μB": {"Eu": 6.81}, "spin_polarisation_at_fermi_level_percent": 20, "list_of_orders": [{"order": "parallel spins", "energy_meV_per_magnetic_atom": 0}, {"order": "spins opposed in none of the Eu–Eu pairs at 4.25 Å, none at 6.02 Å and all at 8.02 Å", "energy_meV_per_magnetic_atom": 2.7}, {"order": "spins opposed in half of the Eu–Eu pairs at 4.25 Å, all at 6.02 Å and none at 8.02 Å", "energy_meV_per_magnetic_atom": 8.8}, {"order": "spins opposed in half of the Eu–Eu pairs at 4.25 Å, all at 6.02 Å and all at 8.02 Å", "energy_meV_per_magnetic_atom": 9.0}, {"order": "spins opposed in all of the Eu–Eu pairs at 4.25 Å, none at 6.02 Å and all at 8.02 Å", "energy_meV_per_magnetic_atom": 14.7}]}, "structure": {"cell": {"a": 4.248, "c": 8.041}, "sites": [["Eu", "1a", 0, 0, 0], ["Pd", "1b", 0, 0, 0.5], ["Al", "4i", 0, 0.5, 0.328], ["Si", "2h", 0.5, 0.5, 0.1448]], "relaxed_in": "r²SCAN", "starting_structure": "a guess, made by putting other elements into another crystal's structure, and relaxing or resizing it with learned potentials"}, "ground_state": {"method": "r²SCAN", "program": "dft", "energy_above_hull_meV_per_atom": 0}, "notes_on_the_results": {"notes": ["By their coarse meshes of k-points, the list's energies can be several meV off.", "The magnetic order is undecided, since the lowest states are too close to rank with confidence. One of them has opposed spins and no net moment, and the values are for another.", "This is the lowest state found from seven collinear starts. The list's distances and energies, per Eu, are from rougher runs with fewer k-points, on the structure relaxed from parallel spins. With the two compared states relaxed and with the full k-points, the best other state lies 2.3 meV per Eu higher. The list leaves out further states, from +15.7 up."]}}